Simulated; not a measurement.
{"formula": "Ag2WO2F4", "space_group": "Pbcn", "property": "elastic stiffness", "method": {"name": "r²SCAN, from the stresses under small strains with the atoms relaxed, at 0 K", "program": "dft", "known_error": "In our tests of r²SCAN on semiconductors and insulators without moments, the bulk modulus was typically 6% from the measured one (167 crystals), and the shear modulus 4%, mostly too high (57)."}, "notes": ["The values leave out spin–orbit coupling.", "The remaining notes are on the crystal's structure and ground state.", "r²SCAN puts Cu's and Ag's filled d levels too high, so such a compound's gap is typically 1 to 2 eV too narrow, and can close."], "caution": "Some of these results are doubtful; see the notes after them.", "values": {"bulk_modulus_GPa": null, "shear_modulus_GPa": null, "young_modulus_GPa": null, "poisson_ratio": null, "elastically_stable": null, "elastic_constants_GPa": null, "density_g_per_cm3": 6.15}, "structure": {"cell": {"a": 5.121, "b": 20.084, "c": 5.334}, "sites": [["Ag", "4c", 0, 0.0391, 0.25], ["Ag", "4c", 0, 0.7355, 0.25], ["W", "4c", 0, 0.3945, 0.25], ["O", "8d", 0.2178, 0.4489, 0.1035], ["F", "8d", 0.1973, 0.3146, 0.1029], ["F", "8d", 0.2149, 0.376, 0.5351]], "relaxed_in": "r²SCAN", "starting_structure": "a guess, made by putting other elements into another crystal's structure, and relaxing or resizing it with learned potentials"}, "ground_state": {"method": "r²SCAN", "program": "dft", "energy_above_hull_meV_per_atom": 0, "magnetic_order": "none"}, "notes_on_the_results": {"notes": ["A strain of about 1% moves atoms by up to 0.34 Å, too far for the stresses to be taken as linear in it, so there are no reliable elastic constants. The crystal is very soft along that motion, or unstable. Atoms of the site F1, counting that element's sites in the structure's order, move furthest, one of them roughly along [101], under the strain ε₃ = −1%, ε₆ = +1.5% (x along a and y in the plane of a and b).", "A linear fit to the stresses all the same gives, in GPa, C₁₁ = 29.3, C₁₂ = 38.5, C₁₃ = 22.5, C₂₂ = 73.8, C₂₃ = 39.6, C₃₃ = 37.9, C₄₄ = −13.9, C₅₅ = 5.4, C₆₆ = −1.8 (atoms relaxed under strains of about 1%, x along a and y in the plane of a and b). By those the crystal would be mechanically unstable, but such a fit can't show that it is. These numbers may be far off, and don't count as results."]}, "run_times": {"this_property": ["r²SCAN relaxation in a fixed cell for the elastic constants, 6 runs (36 atoms, 32 k-points): from 30 s (6 steps) to 55 s (9 steps) on 16 vCPUs, summing to 3.6 min."]}}